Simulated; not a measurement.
{"material": "P-3m1 Ge₂Sb₂Te₅(0001) on P2₁ HfZrO₄(001) [ferroelectric hafnia (100)]", "family": "junctions of semiconductors and insulators", "design": {"substrate": "HfZrO4 P2_1", "film": "Ge2Sb2Te5", "fit": 1}, "method": "One abrupt interface between two stoichiometric slabs in vacuum, at 0 K, with the film strained to the substrate. Indices are on the axes of each space group's standard setting. Each crystal was relaxed beforehand in r²SCAN+rVV10 in VASP. The learned potential PET-MAD ranked its faces and endings, and with D3 chose the arrangement, and but for magnetic metals and some other magnets set the film's thinning and inner displacements and each slab's far face, which DFT holds as they are. r²SCAN+rVV10 in our DFT code (PAW, 480 eV, dipole correction) relaxed up to 6 Å on each side of the interface, and the same atoms of each slab alone, for up to three pairs of endings. The values are those of the pair with the highest work of separation less the cost of its two cuts, which is the potential's less what the bare slabs gain in DFT. Band edges are those of the unstrained bulk crystals in HSE06, plus any spin–orbit shift from r²SCAN in VASP, lined up by the atoms' potentials in each slab's middle, and followed to the interface along any field there.", "check_against_measurements": {"summary": "The valence offsets were compared with published measurements on 103 pairs, whatever face was measured, and the conduction offsets on 40, many of them derived from measured gaps. They were 0.91 and 0.93 eV off (root mean square). Half of the valence offsets were within 0.38 eV, but 19 missed by over 1 eV, and the worst by 3.9 eV. Sorted afterwards, those with a face that is said to be made neutral by a partly filled plane, or with a warning of a field, did no better than predicting no change, and those with a gap of over 6 eV were about 1.2 eV off. The work and the dipole are unchecked. About a fifth of the library was added after this comparison: most of its magnets, ordered alloys and semimetals, every crystal of over 24 atoms, and those with Pr, Nd or a noble gas.", "properties": {"valence offset": {"bar": "missed, with a mean error in a change of 0.92 eV, against a bar of 0.35 and 1.76 for predicting no change", "least_change_taken_as_resolved": "0.95 eV"}, "conduction offset": {"bar": "missed, with a mean error in a change of 0.70 eV, against a bar of 0.35 and 1.42 for predicting no change", "least_change_taken_as_resolved": "0.95 eV"}}}, "warnings": ["Spin–orbit coupling may close or invert Ge₂Sb₂Te₅'s gap, which these edges don't allow for, so they may be out by a few tenths of an eV.", "Under this face, HfZrO₄'s ordered cell has planes with unlike shares of Hf and Zr, where a random alloy's are alike. So its bare levels and the values belong to this ordering and ending, and needn't be the alloy's.", "HfZrO₄ is a small ordered cell, which stands for a crystal whose mixed atoms are usually disordered. Its gap and band edges may differ from a random one's by a few tenths of an eV.", "Ge₂Sb₂Te₅ is a small ordered cell, which stands for a crystal whose mixed atoms are usually disordered. Its gap and band edges may differ from a random one's by a few tenths of an eV.", "Nothing tests how far the two crystals would react in time, or whether this interface could be grown. Other faces, endings or oxygen contents can give very different values."], "caution": "Some of these results are doubtful; see the notes after them.", "substrate": {"formula": "HfZrO4", "space_group": "P2_1", "lattice_lengths_A": [5.039, 5.06, 5.247], "face": "(001)", "cells_in_the_ending": 1, "outer_planes_before_relaxing": "O, O at 0.5 Å, Hf at 1.0 Å, Hf at 1.4 Å (the cut goes through a plane of O₂, and leaves it partly filled, with O)", "on_the_relaxed_bare_face": "each element's outermost atom lies at a depth of 0.0 Å for O, 0.9 Å for Hf and 3.5 Å for Zr", "hse06_gap_eV": 5.72, "r2scan_rvv10_gap_without_spin_orbit_coupling_eV": 4.6, "spin_orbit_coupling_included": true, "bare_ionisation_energy_eV": 8.75, "bare_electron_affinity_eV": 3.03}, "film": {"formula": "Ge2Sb2Te5", "space_group": "P-3m1", "lattice_lengths_A": [4.243, 4.243, 17.33], "face": "(0001)", "cells_in_the_ending": 1, "outer_planes_before_relaxing": "Te, Sb at 1.7 Å", "on_the_relaxed_bare_face": "each element's outermost atom lies at a depth of 0.0 Å for Te, 1.7 Å for Sb and 5.4 Å for Ge", "note": "The lattice lengths are the unstrained crystal's, and the bare levels the strained film's.", "hse06_gap_eV": 0.33, "r2scan_rvv10_gap_without_spin_orbit_coupling_eV": 0.37, "spin_orbit_coupling_included": true, "bare_ionisation_energy_eV": 4.61, "bare_electron_affinity_eV": 4.28}, "fit": "5 cells of Ge₂Sb₂Te₅(0001) on 3 of HfZrO₄(001), with [1-100] along [110], in 76.5 Å² and 234 atoms; the film is strained by +1.0% and −2.8% in the plane and +1.1% along its normal", "values": {"valence_offset_eV": 3.89, "conduction_offset_eV": -1.5, "work_of_separation_J_per_m2": 0.35, "shortest_distance_across_A": 3.15, "interface_dipole_eV": -0.24, "alignment": "straddling (type I), with the lower conduction edge in Ge₂Sb₂Te₅ and the higher valence edge in Ge₂Sb₂Te₅"}, "standard_errors": {"work_of_separation_J_per_m2": 0.01, "valence_offset_eV": 0.15, "conduction_offset_eV": 0.15, "interface_dipole_eV": 0.05, "shortest_distance_across_A": 0.02}, "definitions": {"valence_offset_eV": "The film's valence edge less the substrate's.", "conduction_offset_eV": "The film's conduction edge less the substrate's.", "work_of_separation_J_per_m2": "The energy to part the interface into two relaxed slabs, with the film still strained.", "shortest_distance_across_A": "The shortest distance between an atom of the substrate and one of the film.", "interface_dipole_eV": "How far joining raises the film's levels against the substrate's, from where a common vacuum level puts them.", "standard_errors": "Rough allowances for tied endings, a field in a slab, charge in r²SCAN's bands or a semimetal's gap on the k-mesh. They aren't statistical, and leave out the method's own error."}, "search": ["the learned potential PET-MAD, with D3's dispersion, relaxed 32 placings of 2 pairs of endings, and has a work of separation of 0.38 J/m² for this one", "HfZrO₄ ends, before relaxing and in one cell of its face, in O, O at 0.5 Å, Hf at 1.0 Å, Hf at 1.4 Å (the cut goes through a plane of O₂, and leaves it partly filled, with O)", "Ge₂Sb₂Te₅ ends, before relaxing and in one cell of its face, in Te, Sb at 1.7 Å", "HfZrO₄'s indices are on its ordered cell's axes, and its (001) is the (100) face of its parent ferroelectric hafnia"], "other_endings": ["in the same DFT with HfZrO₄ ending in O, O at 0.5 Å, Zr at 1.1 Å, Zr at 1.4 Å (the cut goes through a plane of O₂, and leaves it partly filled, with O), which ranks 0.01 J/m² behind: valence offset +3.59 eV, conduction offset −1.80 eV, dipole −0.35 eV and work of separation 0.33 J/m², with a bare ionisation energy of 8.56 eV for HfZrO₄ and Te–O nearest across (its joined cell's furthest atom, of O, moved 0.57 Å)", "another pair of endings ties with the first, in this ranking or in the potential's alone, so its values could have come first"], "bonding": "shortest distance across 3.15 Å (Te–O, the film's atom first); contacts within 1.17 times their covalent radii and 0.7 Å of both atoms' shortest: none", "structure": {"cell_A": [[5.039, 5.06, 0.0], [-10.079, 5.06, 0.0], [0.0, 0.0, 69.12]], "symbols": "O O Zr Zr O O O O Hf Hf O O O O Zr Zr O O O O Hf Hf O O O O Zr Zr O O O O Hf Hf O O O O Zr Zr O O O O Hf Hf O O O O Zr Zr O O O O Hf Hf O O O O Zr Zr O O O O Hf Hf O O O O Zr Zr O O O O Hf Hf O O O O Zr Zr O O O O Hf Hf O O O O Zr Zr O O O O Hf Hf O O O O Zr Zr O O O O Hf Hf O O O O Zr Zr O O O O Hf Hf O O O O Zr Zr O O O O Hf Hf O O Te Sb Te Ge Te Ge Te Sb Te Te Sb Te Ge Te Ge Te Sb Te Te Sb Te Ge Te Ge Te Sb Te Te Sb Te Ge Te Ge Te Sb Te Te Sb Te Ge Te Ge Te Sb Te Te Sb Te Ge Te Ge Te Sb Te Te Sb Te Ge Te Ge Te Sb Te Te Sb Te Ge Te Ge Te Sb Te Te Sb Te Ge Te Ge Te Sb Te Te Sb Te Ge Te Ge Te Sb Te", "substrate_atoms": 144, "positions_from_the_learned_potential_A": [[-5.07, 6.31, 7.08], [-7.53, 3.94, 7.25], [-1.22, 7.59, 8.03], [-8.86, 5.11, 8.18], [-2.75, 6.67, 8.89], [-5.12, 3.79, 9.16], [-0.12, 6.33, 9.68], [-7.77, 4.19, 10.0], [-3.84, 7.59, 10.61], [-6.22, 5.08, 10.93], [-2.21, 6.81, 11.51], [-4.85, 8.85, 11.91], [-4.86, 6.33, 12.23], [-7.18, 4.36, 12.72], [-1.18, 7.57, 13.25], [-8.9, 5.04, 13.58], [-2.9, 6.89, 14.11], [-5.24, 3.78, 14.65], [-0.21, 6.31, 14.82], [-7.91, 4.34, 15.35], [-3.88, 7.58, 15.87], [-6.21, 5.05, 16.2], [-2.18, 6.87, 16.73], [-4.84, 8.84, 17.25], [-4.85, 6.31, 17.42], [-7.18, 4.36, 17.96], [-1.18, 7.57, 18.49], [-8.9, 5.04, 18.83], [-2.9, 6.89, 19.36], [-5.24, 3.78, 19.9], [-0.21, 6.31, 20.07], [-7.9, 4.34, 20.59], [-3.87, 7.58, 21.12], [-6.21, 5.05, 21.45], [-2.18, 6.87, 21.97], [-4.85, 8.85, 22.47], [-4.87, 6.31, 22.77], [-7.22, 4.3, 23.2], [-1.21, 7.59, 23.77], [-8.89, 5.02, 24.06], [-2.79, 6.73, 24.69], [-5.14, 3.75, 25.04], [-0.12, 6.27, 25.57], [-7.75, 4.09, 25.81], [-3.8, 7.59, 26.47], [-6.25, 4.98, 26.68], [-2.48, 6.41, 27.43], [-5.03, 8.78, 27.62], [-0.03, 1.25, 7.08], [2.55, 3.94, 7.25], [-6.26, 7.59, 8.03], [1.22, 5.11, 8.18], [-7.79, 6.67, 8.89], [-5.12, 8.85, 9.16], [-5.16, 6.33, 9.68], [2.31, 4.19, 10.0], [1.2, 2.53, 10.61], [3.86, 5.08, 10.93], [-7.25, 6.81, 11.51], [0.19, 3.79, 11.91], [0.18, 1.27, 12.23], [2.89, 4.36, 12.72], [-6.22, 7.57, 13.25], [1.18, 5.04, 13.58], [-7.94, 6.89, 14.11], [-5.24, 8.84, 14.65], [-5.25, 6.31, 14.82], [2.17, 4.34, 15.35], [1.16, 2.52, 15.87], [3.87, 5.05, 16.2], [-7.22, 6.87, 16.73], [0.2, 3.78, 17.25], [0.19, 1.25, 17.42], [2.9, 4.36, 17.96], [-6.22, 7.57, 18.49], [1.18, 5.04, 18.83], [-7.94, 6.89, 19.36], [-5.24, 8.84, 19.9], [-5.24, 6.31, 20.07], [2.17, 4.34, 20.59], [1.16, 2.52, 21.12], [3.87, 5.05, 21.45], [-7.22, 6.87, 21.97], [0.19, 3.79, 22.47], [0.17, 1.25, 22.76], [2.86, 4.3, 23.2], [-6.25, 7.59, 23.77], [1.19, 5.03, 24.06], [-7.83, 6.73, 24.69], [-5.14, 8.81, 25.05], [-5.15, 6.27, 25.59], [2.33, 4.09, 25.83], [1.23, 2.53, 26.46], [3.84, 5.0, 26.68], [-7.54, 6.4, 27.42], [-0.01, 3.69, 27.63], [-0.03, 6.31, 7.08], [-2.49, 3.94, 7.25], [-1.22, 2.53, 8.03], [-3.82, 5.11, 8.18], [-2.75, 1.61, 8.89], [-0.08, 3.79, 9.16], [-0.12, 1.27, 9.68], [-2.73, 4.19, 10.0], [-3.84, 2.53, 10.61], [-1.18, 5.08, 10.93], [-2.21, 1.75, 11.51], [-4.85, 3.79, 11.91], [0.18, 6.33, 12.23], [-2.15, 4.36, 12.72], [-1.18, 2.51, 13.25], [-3.86, 5.04, 13.58], [-2.9, 1.83, 14.11], [-0.2, 3.78, 14.65], [-0.21, 1.25, 14.82], [-2.87, 4.34, 15.35], [-3.88, 2.52, 15.87], [-1.17, 5.05, 16.2], [-2.18, 1.8, 16.73], [-4.84, 3.78, 17.25], [0.19, 6.31, 17.42], [-2.14, 4.36, 17.96], [-1.18, 2.51, 18.49], [-3.86, 5.04, 18.83], [-2.9, 1.83, 19.36], [-0.2, 3.78, 19.9], [-0.21, 1.25, 20.07], [-2.87, 4.34, 20.59], [-3.87, 2.52, 21.12], [-1.17, 5.05, 21.45], [-2.18, 1.8, 21.97], [-4.85, 3.79, 22.47], [0.17, 6.31, 22.77], [-2.18, 4.3, 23.2], [-1.2, 2.53, 23.77], [-3.85, 5.02, 24.06], [-2.79, 1.67, 24.69], [-0.1, 3.75, 25.05], [-0.12, 1.21, 25.56], [-2.71, 4.09, 25.83], [-3.81, 2.53, 26.47], [-1.2, 4.99, 26.69], [-2.49, 1.35, 27.42], [-5.06, 3.69, 27.63], [-4.92, 9.2, 62.04], [-4.24, 6.87, 60.33], [-2.53, 8.58, 58.29], [-4.87, 9.3, 56.62], [-4.18, 6.93, 54.88], [-2.51, 8.63, 53.15], [-4.85, 9.31, 51.47], [-4.18, 6.96, 49.42], [-2.48, 8.65, 47.69], [-4.88, 9.26, 44.54], [-4.2, 6.92, 42.82], [-2.52, 8.6, 40.77], [-4.87, 9.3, 39.09], [-4.18, 6.93, 37.35], [-2.51, 8.63, 35.62], [-4.86, 9.32, 33.96], [-4.13, 7.02, 31.93], [-2.43, 8.74, 30.18], [-2.91, 2.11, 62.04], [2.82, 4.85, 60.33], [-0.52, 1.5, 58.29], [-2.85, 2.21, 56.62], [2.87, 4.91, 54.88], [-0.5, 1.54, 53.15], [-2.83, 2.22, 51.47], [2.88, 4.93, 49.42], [-0.46, 1.57, 47.69], [-2.87, 2.18, 44.54], [2.85, 4.89, 42.82], [-0.5, 1.52, 40.77], [-2.85, 2.21, 39.09], [2.87, 4.91, 37.35], [-0.5, 1.54, 35.62], [-2.81, 2.25, 33.97], [2.95, 4.97, 31.92], [-0.4, 1.59, 30.19], [1.12, 3.13, 62.04], [-8.27, 5.86, 60.33], [-6.56, 7.57, 58.29], [1.18, 3.22, 56.62], [-8.21, 5.92, 54.88], [-6.54, 7.61, 53.15], [1.2, 3.23, 51.47], [-8.21, 5.94, 49.42], [-6.51, 7.64, 47.69], [1.17, 3.19, 44.54], [-8.24, 5.9, 42.82], [-6.55, 7.59, 40.77], [1.18, 3.22, 39.09], [-8.21, 5.92, 37.35], [-6.54, 7.61, 35.62], [1.22, 3.25, 33.99], [-8.17, 5.99, 31.88], [-6.48, 7.69, 30.23], [-5.93, 5.15, 62.04], [-5.24, 2.82, 60.33], [-3.54, 4.54, 58.29], [-5.88, 5.25, 56.62], [-5.19, 2.88, 54.88], [-3.52, 4.58, 53.15], [-5.85, 5.26, 51.47], [-5.18, 2.91, 49.42], [-3.48, 4.61, 47.69], [-5.89, 5.21, 44.54], [-5.21, 2.87, 42.82], [-3.52, 4.56, 40.77], [-5.88, 5.25, 39.09], [-5.19, 2.88, 37.35], [-3.52, 4.58, 35.62], [-5.83, 5.3, 33.97], [-5.13, 2.96, 31.86], [-3.41, 4.67, 30.2], [-1.9, 6.16, 62.04], [-1.21, 3.84, 60.33], [0.49, 5.55, 58.29], [-1.85, 6.26, 56.62], [-1.16, 3.9, 54.88], [0.51, 5.59, 53.15], [-1.82, 6.27, 51.47], [-1.15, 3.92, 49.42], [0.55, 5.62, 47.69], [-1.86, 6.22, 44.54], [-1.18, 3.88, 42.82], [0.51, 5.57, 40.77], [-1.85, 6.26, 39.09], [-1.16, 3.9, 37.35], [0.51, 5.59, 35.62], [-1.8, 6.28, 33.95], [-1.12, 4.0, 31.9], [0.56, 5.72, 30.18]], "relaxed_positions_A": [[-5.07, 6.31, 7.08], [-7.53, 3.94, 7.25], [-1.22, 7.59, 8.03], [-8.86, 5.11, 8.18], [-2.75, 6.67, 8.89], [-5.12, 3.79, 9.16], [-0.12, 6.33, 9.68], [-7.77, 4.19, 10.0], [-3.84, 7.59, 10.61], [-6.22, 5.08, 10.93], [-2.21, 6.81, 11.51], [-4.85, 8.85, 11.91], [-4.86, 6.33, 12.23], [-7.18, 4.36, 12.72], [-1.18, 7.57, 13.25], [-8.9, 5.04, 13.58], [-2.9, 6.89, 14.11], [-5.24, 3.78, 14.65], [-0.21, 6.31, 14.82], [-7.91, 4.34, 15.35], [-3.88, 7.58, 15.87], [-6.21, 5.05, 16.2], [-2.18, 6.87, 16.73], [-4.84, 8.84, 17.25], [-4.85, 6.31, 17.42], [-7.18, 4.36, 17.96], [-1.18, 7.57, 18.49], [-8.9, 5.04, 18.83], [-2.9, 6.89, 19.36], [-5.24, 3.78, 19.9], [-0.21, 6.31, 20.07], [-7.9, 4.34, 20.59], [-3.87, 7.58, 21.12], [-6.21, 5.05, 21.45], [-2.18, 6.87, 21.97], [-4.84, 8.85, 22.46], [-4.87, 6.31, 22.76], [-7.21, 4.31, 23.19], [-1.19, 7.6, 23.78], [-8.88, 5.04, 24.06], [-2.81, 6.76, 24.66], [-5.14, 3.77, 25.03], [-0.11, 6.28, 25.58], [-7.75, 4.1, 25.79], [-3.81, 7.62, 26.47], [-6.25, 5.0, 26.69], [-2.48, 6.45, 27.39], [-5.03, 8.79, 27.6], [-0.03, 1.25, 7.08], [2.55, 3.94, 7.25], [-6.26, 7.59, 8.03], [1.22, 5.11, 8.18], [-7.79, 6.67, 8.89], [-5.12, 8.85, 9.16], [-5.16, 6.33, 9.68], [2.31, 4.19, 10.0], [1.2, 2.53, 10.61], [3.86, 5.08, 10.93], [-7.25, 6.81, 11.51], [0.19, 3.79, 11.91], [0.18, 1.27, 12.23], [2.89, 4.36, 12.72], [-6.22, 7.57, 13.25], [1.18, 5.04, 13.58], [-7.94, 6.89, 14.11], [-5.24, 8.84, 14.65], [-5.25, 6.31, 14.82], [2.17, 4.34, 15.35], [1.16, 2.52, 15.87], [3.87, 5.05, 16.2], [-7.22, 6.87, 16.73], [0.2, 3.78, 17.25], [0.19, 1.25, 17.42], [2.9, 4.36, 17.96], [-6.22, 7.57, 18.49], [1.18, 5.04, 18.83], [-7.94, 6.89, 19.36], [-5.24, 8.84, 19.9], [-5.24, 6.31, 20.07], [2.17, 4.34, 20.59], [1.16, 2.52, 21.12], [3.87, 5.05, 21.45], [-7.22, 6.87, 21.97], [0.2, 3.79, 22.46], [0.17, 1.25, 22.75], [2.87, 4.31, 23.2], [-6.23, 7.6, 23.78], [1.21, 5.04, 24.07], [-7.85, 6.76, 24.66], [-5.14, 8.83, 25.03], [-5.15, 6.28, 25.58], [2.34, 4.11, 25.83], [1.23, 2.55, 26.47], [3.85, 5.02, 26.7], [-7.53, 6.42, 27.38], [-0.01, 3.69, 27.6], [-0.03, 6.31, 7.08], [-2.49, 3.94, 7.25], [-1.22, 2.53, 8.03], [-3.82, 5.11, 8.18], [-2.75, 1.61, 8.89], [-0.08, 3.79, 9.16], [-0.12, 1.27, 9.68], [-2.73, 4.19, 10.0], [-3.84, 2.53, 10.61], [-1.18, 5.08, 10.93], [-2.21, 1.75, 11.51], [-4.85, 3.79, 11.91], [0.18, 6.33, 12.23], [-2.15, 4.36, 12.72], [-1.18, 2.51, 13.25], [-3.86, 5.04, 13.58], [-2.9, 1.83, 14.11], [-0.2, 3.78, 14.65], [-0.21, 1.25, 14.82], [-2.87, 4.34, 15.35], [-3.88, 2.52, 15.87], [-1.17, 5.05, 16.2], [-2.18, 1.8, 16.73], [-4.84, 3.78, 17.25], [0.19, 6.31, 17.42], [-2.14, 4.36, 17.96], [-1.18, 2.51, 18.49], [-3.86, 5.04, 18.83], [-2.9, 1.83, 19.36], [-0.2, 3.78, 19.9], [-0.21, 1.25, 20.07], [-2.87, 4.34, 20.59], [-3.87, 2.52, 21.12], [-1.17, 5.05, 21.45], [-2.18, 1.8, 21.97], [-4.84, 3.79, 22.46], [0.17, 6.31, 22.76], [-2.17, 4.31, 23.2], [-1.19, 2.54, 23.78], [-3.83, 5.04, 24.07], [-2.81, 1.71, 24.66], [-0.09, 3.77, 25.03], [-0.12, 1.22, 25.56], [-2.7, 4.11, 25.82], [-3.81, 2.55, 26.48], [-1.2, 5.01, 26.71], [-2.49, 1.38, 27.39], [-5.05, 3.71, 27.6], [-4.92, 9.21, 62.0], [-4.24, 6.88, 60.28], [-2.53, 8.6, 58.24], [-4.87, 9.31, 56.58], [-4.18, 6.94, 54.83], [-2.51, 8.64, 53.1], [-4.84, 9.32, 51.42], [-4.18, 6.97, 49.37], [-2.48, 8.67, 47.65], [-4.88, 9.27, 44.49], [-4.2, 6.93, 42.77], [-2.52, 8.62, 40.72], [-4.87, 9.31, 39.05], [-4.18, 6.94, 37.31], [-2.51, 8.64, 35.57], [-4.85, 9.33, 33.88], [-4.13, 7.03, 31.89], [-2.42, 8.76, 30.11], [-2.91, 2.13, 62.0], [2.82, 4.86, 60.28], [-0.52, 1.51, 58.24], [-2.85, 2.22, 56.58], [2.87, 4.92, 54.83], [-0.5, 1.55, 53.1], [-2.83, 2.23, 51.42], [2.88, 4.94, 49.37], [-0.46, 1.58, 47.65], [-2.87, 2.19, 44.49], [2.85, 4.9, 42.77], [-0.5, 1.53, 40.72], [-2.85, 2.22, 39.05], [2.87, 4.92, 37.31], [-0.5, 1.55, 35.57], [-2.81, 2.27, 33.89], [2.96, 4.99, 31.87], [-0.39, 1.58, 30.11], [1.12, 3.14, 62.0], [-8.27, 5.87, 60.28], [-6.56, 7.58, 58.24], [1.18, 3.23, 56.58], [-8.21, 5.93, 54.83], [-6.54, 7.63, 53.1], [1.2, 3.25, 51.42], [-8.21, 5.96, 49.37], [-6.51, 7.65, 47.65], [1.17, 3.2, 44.49], [-8.24, 5.92, 42.77], [-6.55, 7.6, 40.72], [1.18, 3.23, 39.05], [-8.21, 5.93, 37.31], [-6.54, 7.63, 35.57], [1.23, 3.27, 33.92], [-8.16, 6.01, 31.82], [-6.48, 7.7, 30.17], [-5.93, 5.16, 62.0], [-5.24, 2.84, 60.28], [-3.54, 4.55, 58.24], [-5.88, 5.26, 56.58], [-5.19, 2.9, 54.83], [-3.52, 4.59, 53.1], [-5.85, 5.27, 51.42], [-5.18, 2.92, 49.37], [-3.48, 4.62, 47.65], [-5.89, 5.22, 44.49], [-5.21, 2.88, 42.77], [-3.52, 4.57, 40.72], [-5.88, 5.26, 39.05], [-5.19, 2.9, 37.31], [-3.52, 4.59, 35.57], [-5.82, 5.31, 33.9], [-5.12, 2.98, 31.79], [-3.38, 4.67, 30.14], [-1.9, 6.17, 62.0], [-1.21, 3.85, 60.28], [0.49, 5.56, 58.24], [-1.84, 6.27, 56.58], [-1.16, 3.91, 54.83], [0.51, 5.6, 53.1], [-1.82, 6.28, 51.42], [-1.15, 3.93, 49.37], [0.55, 5.63, 47.65], [-1.86, 6.24, 44.49], [-1.18, 3.89, 42.77], [0.51, 5.58, 40.72], [-1.84, 6.27, 39.05], [-1.16, 3.91, 37.31], [0.51, 5.6, 35.57], [-1.79, 6.29, 33.87], [-1.1, 4.02, 31.85], [0.55, 5.73, 30.1]], "largest_force_eV_per_A": 0.061}, "notes_on_the_results": {"warnings": ["HfZrO₄'s bare levels, and so the dipole, are those of its partly filled plane, and may be far from a real surface's. So may the line-up, where the crystals hardly bond."]}, "run_times": ["structure search with the learned potential PET-MAD and D3 (234 atoms): 551 s on 16 vCPUs (Intel Xeon).", "r²SCAN+rVV10 potentials and edges of a bulk crystal in our DFT code, 2 runs (9 to 12 atoms): 9 s each on 16 vCPUs (AMD EPYC).", "HSE06 band edges of a bulk crystal in our DFT code, 2 runs (9 to 12 atoms): 15 to 17 s each on 16 vCPUs (AMD EPYC, Intel Xeon).", "r²SCAN+rVV10 relaxation of a slab in our DFT code, 6 runs (90 to 234 atoms): 101 to 4,363 s each on 16 vCPUs (AMD EPYC, Intel Xeon).", "r²SCAN+rVV10 single point of a slab in our DFT code, 5 runs (90 to 234 atoms): 81 to 886 s each on 16 vCPUs (AMD EPYC, Intel Xeon)."]}